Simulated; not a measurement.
{"series": "Ideal strengths of rutile-type IrO2", "what_changes": "the load", "about": "These values are gathered from the members' own records, and the series may have further members that aren't given here. A pair of members is compared in the methods that have both. The methods disagree on it if two put it in opposite orders, each by more than any stated margin, and it's otherwise too close to tell if one is within that margin. Signs are counted likewise. A percentage is null where the mean size is within the margin. Agreement between methods doesn't show that they're right.", "quantities": [{"quantity": "the peak stress, in GPa", "methods_and_checks": [{"for": ["tension along [0 0 1]", "tension along [1 0 0]", "tension along [1 1 0]"], "about": "The ideal strength is the first peak of the true stress against the engineering strain, along a path that keeps the cell's periodicity and the symmetry that the load leaves. It is an upper bound for a crystal with no defects, and real ones usually fail far below it. Each functional followed its own path in VASP 6.6.1 (a patched build). On the cases calculated so far, the main method missed its check against published measurements, most of them taken from abstracts or at second hand: the limit in tension should be at least the strength of the best whiskers, nanowires and sheets, and was 2.4 times that at the median of 31 axes. But it was over 10% below in 5, mostly fcc metals along [1 1 0], whose measurements are themselves doubtful. Over all, the order was right in 84% of the pairs whose measurements differ by over 30%."}, {"for": ["shear on (0 0 1) along [0 1 0]", "shear on (0 1 0) along [0 0 1]", "shear on (1 1 0) along [0 0 1]"], "about": "The ideal strength is the first peak of the true stress against the engineering strain, along a path that keeps the cell's periodicity and the symmetry that the load leaves. It is an upper bound for a crystal with no defects, and real ones usually fail far below it. Each functional followed its own path in VASP 6.6.1 (a patched build). On the cases calculated so far, the main method missed its check against published measurements, most of them taken from abstracts or at second hand: a crystal's lowest limit in shear differed from the stress at an indenter's first pop-in by 38% (1.9 GPa) at the median of 22 crystals, and was the higher in 12, and the order was right in 83% of the pairs whose measurements differ by over 30%."}], "members": [{"member": "tension along [0 0 1]", "note": "In r²SCAN the path becomes unstable at about 14.0% strain and 62.6 GPa, which is 96% of its highest stress, by a soft phonon at Γ. Beyond that the crystal would leave this path. It may fail there, or turn into a less symmetric form that carries more, which wasn't followed. At the highest stress, r²SCAN has a state with moments of up to 0.7 μB that is 19.4 meV an atom lower. On the same structure its stress is about 58.1 GPa, against 65.1 without spin.", "r2SCAN": 65.1, "PBEsol": 59.2, "RPBE": 48.3}, {"member": "tension along [1 0 0]", "note": "At the highest stress, r²SCAN has a state with moments of up to 0.64 μB that is 13.5 meV an atom lower. On the same structure its stress is about 51.4 GPa, against 54.3 without spin.", "r2SCAN": 54.3, "PBEsol": 51.2, "RPBE": 41.7}, {"member": "tension along [1 1 0]", "note": "In r²SCAN the path becomes unstable at about 14.1% strain and 38.0 GPa, which is 97% of its highest stress, by a soft phonon at q = (0.5, 0.5, 0). Beyond that the crystal would leave this path. It may fail there, or turn into a less symmetric form that carries more, which wasn't followed.", "r2SCAN": 39.0, "PBEsol": 36.6, "RPBE": 28.3}, {"member": "shear on (0 0 1) along [0 1 0]", "note": "At the highest stress, r²SCAN has a state with moments of up to 0.56 μB that is 5.5 meV an atom lower. On the same structure its stress is about 38.8 GPa, against 38.7 without spin.", "r2SCAN": 38.7, "PBEsol": 35.2, "RPBE": 35.2}, {"member": "shear on (0 1 0) along [0 0 1]", "note": "The peak is far out, so a distortion that the path forbids may well set in much earlier. At the highest stress, r²SCAN has a state with moments of up to 0.67 μB that is 17.3 meV an atom lower. On the same structure its stress is about 36.8 GPa, against 39.6 without spin.", "r2SCAN": 39.6, "PBEsol": 36.1, "RPBE": 31.6}, {"member": "shear on (1 1 0) along [0 0 1]", "note": "In r²SCAN the path becomes unstable at about 28.6% strain and 29.5 GPa, which is 91% of its highest stress, by a long elastic wave that runs along about (-0.4, 0, 0.9) in x, y and z and moves the atoms along (0, -1, 0). Beyond that the crystal would leave this path. It may fail there, or turn into a less symmetric form that carries more, which wasn't followed.", "r2SCAN": 32.3, "PBEsol": 30.7, "RPBE": 25.8}], "agreement": {"margin": 0.2, "all methods": {"on_each_member's_sign": {"agree": 6, "disagree": 0}, "on_each_pair's_order": {"agree": 12, "disagree": 3}}, "PBEsol against r2SCAN": {"on_each_member's_sign": {"agree": 6, "disagree": 0}, "on_each_pair's_order": {"agree": 14, "disagree": 1}, "mean_difference": -3.33, "mean_absolute_difference_as_percent_of_the_mean_size": 7.4, "mean_absolute_difference_in_changes_between_members_as_percent_of_their_mean_size": 11.9}, "RPBE against r2SCAN": {"on_each_member's_sign": {"agree": 6, "disagree": 0}, "on_each_pair's_order": {"agree": 13, "disagree": 2}, "mean_difference": -9.68, "mean_absolute_difference_as_percent_of_the_mean_size": 21.6, "mean_absolute_difference_in_changes_between_members_as_percent_of_their_mean_size": 41.4}}}, {"quantity": "the strain at the peak, in per cent", "methods_and_checks": [{"for": ["tension along [0 0 1]", "tension along [1 0 0]", "tension along [1 1 0]"], "about": "The ideal strength is the first peak of the true stress against the engineering strain, along a path that keeps the cell's periodicity and the symmetry that the load leaves. It is an upper bound for a crystal with no defects, and real ones usually fail far below it. Each functional followed its own path in VASP 6.6.1 (a patched build). On the cases calculated so far, the main method missed its check against published measurements, most of them taken from abstracts or at second hand: the limit in tension should be at least the strength of the best whiskers, nanowires and sheets, and was 2.4 times that at the median of 31 axes. But it was over 10% below in 5, mostly fcc metals along [1 1 0], whose measurements are themselves doubtful. Over all, the order was right in 84% of the pairs whose measurements differ by over 30%."}, {"for": ["shear on (0 0 1) along [0 1 0]", "shear on (0 1 0) along [0 0 1]", "shear on (1 1 0) along [0 0 1]"], "about": "The ideal strength is the first peak of the true stress against the engineering strain, along a path that keeps the cell's periodicity and the symmetry that the load leaves. It is an upper bound for a crystal with no defects, and real ones usually fail far below it. Each functional followed its own path in VASP 6.6.1 (a patched build). On the cases calculated so far, the main method missed its check against published measurements, most of them taken from abstracts or at second hand: a crystal's lowest limit in shear differed from the stress at an indenter's first pop-in by 38% (1.9 GPa) at the median of 22 crystals, and was the higher in 12, and the order was right in 83% of the pairs whose measurements differ by over 30%."}], "members": [{"member": "tension along [0 0 1]", "note": "In r²SCAN the path becomes unstable at about 14.0% strain and 62.6 GPa, which is 96% of its highest stress, by a soft phonon at Γ. Beyond that the crystal would leave this path. It may fail there, or turn into a less symmetric form that carries more, which wasn't followed. At the highest stress, r²SCAN has a state with moments of up to 0.7 μB that is 19.4 meV an atom lower. On the same structure its stress is about 58.1 GPa, against 65.1 without spin.", "r2SCAN": 17.5, "PBEsol": 17.5, "RPBE": 15.0}, {"member": "tension along [1 0 0]", "note": "At the highest stress, r²SCAN has a state with moments of up to 0.64 μB that is 13.5 meV an atom lower. On the same structure its stress is about 51.4 GPa, against 54.3 without spin.", "r2SCAN": 32.5, "PBEsol": 30.0, "RPBE": 27.5}, {"member": "tension along [1 1 0]", "note": "In r²SCAN the path becomes unstable at about 14.1% strain and 38.0 GPa, which is 97% of its highest stress, by a soft phonon at q = (0.5, 0.5, 0). Beyond that the crystal would leave this path. It may fail there, or turn into a less symmetric form that carries more, which wasn't followed.", "r2SCAN": 16.3, "PBEsol": 15.0, "RPBE": 12.5}, {"member": "shear on (0 0 1) along [0 1 0]", "note": "At the highest stress, r²SCAN has a state with moments of up to 0.56 μB that is 5.5 meV an atom lower. On the same structure its stress is about 38.8 GPa, against 38.7 without spin.", "r2SCAN": 35.0, "PBEsol": 35.0, "RPBE": 37.6}, {"member": "shear on (0 1 0) along [0 0 1]", "note": "The peak is far out, so a distortion that the path forbids may well set in much earlier. At the highest stress, r²SCAN has a state with moments of up to 0.67 μB that is 17.3 meV an atom lower. On the same structure its stress is about 36.8 GPa, against 39.6 without spin.", "r2SCAN": 42.0, "PBEsol": 38.5, "RPBE": 38.5}, {"member": "shear on (1 1 0) along [0 0 1]", "note": "In r²SCAN the path becomes unstable at about 28.6% strain and 29.5 GPa, which is 91% of its highest stress, by a long elastic wave that runs along about (-0.4, 0, 0.9) in x, y and z and moves the atoms along (0, -1, 0). Beyond that the crystal would leave this path. It may fail there, or turn into a less symmetric form that carries more, which wasn't followed.", "r2SCAN": 33.9, "PBEsol": 31.5, "RPBE": 30.3}], "agreement": {"margin": 2.0, "all methods": {"on_each_member's_sign": {"agree": 6, "disagree": 0}, "on_each_pair's_order": {"agree": 11, "disagree": 0, "too_close_to_tell": 4}}, "PBEsol against r2SCAN": {"on_each_member's_sign": {"agree": 6, "disagree": 0}, "on_each_pair's_order": {"agree": 12, "disagree": 0, "too_close_to_tell": 3}, "mean_difference": -1.62, "mean_absolute_difference_as_percent_of_the_mean_size": 5.5, "mean_absolute_difference_in_changes_between_members_as_percent_of_their_mean_size": 14.3}, "RPBE against r2SCAN": {"on_each_member's_sign": {"agree": 6, "disagree": 0}, "on_each_pair's_order": {"agree": 11, "disagree": 0, "too_close_to_tell": 4}, "mean_difference": -2.63, "mean_absolute_difference_as_percent_of_the_mean_size": 11.9, "mean_absolute_difference_in_changes_between_members_as_percent_of_their_mean_size": 23.0}}}]}